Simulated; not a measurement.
{"reaction": "Hf(N(CH3)2)3Cp + HOSiH2OSiH2OH → Hf(OSiH2OSiH2OH)(N(CH3)2)2Cp + HN(CH3)2", "site": "HOSiH2OSiH2OH stands for a pair of neighbouring silanols. The surface is silica.", "what": "Exchange. It breaks Hf–N and H–O, and makes Hf–O and H–N.", "abbreviations": {"Cp": "cyclopentadienyl, C5H5"}, "about": "In area-selective deposition, unwanted growth often starts at a few sites or flaws of the surface that should stay bare. This is one first reaction at such a site, of a precursor, a fragment of one, an inhibitor, a co-reactant or a by-product. The second reactant is a small molecule that stands for one site of a surface, and its other groups only cap the bonds that would go on into the solid. It's free in the gas, so it lacks the solid's stiffness, crowding and neighbouring sites, and a cap that bends round and binds can set a value or a trend. Each molecule is taken as a monomer, though some dimerise, as many of Al's do. The entropies and rates are those of two free molecules, so they don't give a chance of sticking to a surface. The reaction was listed by rule, so the same pair may react faster in another way, and its molecules may never have been made. A complex may be held by a cap, and needn't be the lowest. Formulas show which atoms were joined at the start, and no multiple bonds.", "method": {"program": "PySCF 2.15.1, in Gaussian basis sets with density fitting. Elements beyond Kr have scalar-relativistic core potentials, and lighter ones no relativity.", "search": "The learned potential OrbMol-v2 searched each molecule's shapes, conformers and spins. It sought the path from random guesses with the bonds half made, and by drawing the free molecules together, and followed each saddle down on both sides. Isomers of one complex are taken to interconvert freely.", "structures": "The lowest few forms of each molecule and the lowest path's saddles were relaxed in ωB97X-D3(BJ), in def2-TZVP with def2-SVP on C and H. So were that path's intermediates, and the reactants' complex and the deepest one where the potential binds them by over 34 kJ/mol, in one whole spin. That functional also gave the harmonic vibrations (by finite differences), the dipoles, the Mayer bond orders and the Hirshfeld charges, whose free atoms are spherical, spin-restricted Hartree–Fock ones.", "energies": "Single points on those structures in def2-TZVPD, with no counterpoise correction. ωB97M-V is the main method, and each molecule has the spin that is lowest in it. Open shells are unrestricted, and so is a singlet saddle, pair's complex or molecule with a partly filled d shell, where ωB97X-D3(BJ) finds that lower. Those states were tested for stability only in that functional, from which the others start. The d⁰ molecules of Cr, Ru and Os were tested too, unless a doubt says otherwise, but are taken as open shells only where all four functionals prefer that by 8 kJ/mol or more, since exact exchange favours it. Other singlet molecules are restricted and untested. r²SCAN has no exact exchange, and usually puts barriers too low. Spin–orbit coupling is left out, but for the levels of free O, OH and halogen atoms, which are from separate first-order PBE0 runs in our DFT code.", "thermal_terms": "Ideal gases at 1 bar, of rigid rotors with unscaled harmonic vibrations, each in one conformer. The entropy of modes under about 100 cm⁻¹ is damped by Grimme's formula. All the methods share these terms.", "rates": "Transition-state theory from the free reactants over each saddle, with Eckart's tunnelling. That is in series with their meeting, as hard spheres 5 Å across, and with the products' parting, by detailed balance with such a meeting (or for a single product, with its falling apart at kT/h). They're forward rates, in the limit of high pressure, with any complex in a steady state. An error of 10 kJ/mol changes one eightfold at 300 °C. The shared entropies' error can be tenfold too, and isn't in the spread."}, "known_errors": ["Against measurements on small molecules, ωB97M-V missed three of our five marks. Its reaction enthalpies are off by 7 kJ/mol on average (8%) in 27 cases with no transition metal, which passed, and by 20 (24%) in 14 with one, which missed. Its 16 rates of abstraction are off threefold on average, which passed. Its 12 other rates are off twentyfold, and their changes between like cases by 106%, which missed. The worst are its only two of transition metals: Ti(NMe2)4 with NH3 is ten million times too slow, for no known reason, and Fe(CO)4 with H2, which changes spin, 20,000 times too fast. Its 20 activation energies are off by 7 kJ/mol (42%), which missed. In that order CCSD(T), which lacks that Ti case, is off by 6%, 16%, elevenfold, eightfold and 21%. Four more cases have no calculated rate. Nearly all the rates are of silanes and germanes, and none is of Mo, W, Ru, Rh or Ir, nor of an exchange between centres, a silylation, an addition to an oxo or a transfer of O.", "In 47 random cases with a rate, most of them small, a separate search from other random starts gave one over ten times higher in 1 (2%), by 300,000 times, and over ten times lower in 2.", "DFT refines only the potential's lowest saddle for a stage, unless that fails. ", "No site's model was checked against a measurement on a surface. So a small difference between two sites may be chance."], "molecules": {"Hf(N(CH3)2)3Cp": {"spin": "singlet", "reacting_bonds": ["Hf–N 2.05 Å, order 1.04"], "charges_e": ["Hf +0.63"], "dipole_D": 0.23, "symmetry_number": 1}, "HOSiH2OSiH2OH": {"spin": "singlet", "reacting_bonds": ["H–O 0.97 Å, order 0.93"], "dipole_D": 2.44, "symmetry_number": 1}, "Hf(OSiH2OSiH2OH)(N(CH3)2)2Cp": {"spin": "singlet", "reacting_bonds": ["Hf–O 1.97 Å, order 0.97"], "charges_e": ["Hf +0.68"], "dipole_D": 4.22, "symmetry_number": 1}, "HN(CH3)2": {"spin": "singlet", "reacting_bonds": ["H–N 1.01 Å, order 0.98"], "dipole_D": 1.07, "symmetry_number": 1}}, "reaction_enthalpy_at_298_K_kJ_mol": {"ωB97M-V": -126.8, "PW6B95-D3(BJ)": -125.9, "PBE0-D3(BJ)": -126.5, "r²SCAN-D4": -129.1, "range": "3.2 kJ/mol, 3% of their mean size", "signs": "agree"}, "of_which_zero_point_kJ_mol": 9.1, "reaction_entropy_at_298_K_J_mol_K": -45.1, "ωB97M-V_reaction_free_energy_at_1_bar_kJ_mol": {"100 °C": -110.1, "200 °C": -105.7, "300 °C": -101.1, "400 °C": -96.4}, "paths": [{"whole_spin": "singlet", "tries": 224, "path": "The lowest found. A lower one may exist.", "stages": [{"saddle_between": "the reactants' complex and the products' complex, by descents on the potential, whose saddle is like this one", "imaginary_mode_cm-1": "48i", "enthalpy_over_the_free_reactants_at_298_K_kJ_mol": {"ωB97M-V": -54.6, "PW6B95-D3(BJ)": -52.1, "PBE0-D3(BJ)": -56.8, "r²SCAN-D4": -57.7, "range": "5.6 kJ/mol, 10% of their mean size", "signs": "agree"}, "of_which_zero_point_kJ_mol": 11.7, "entropy_at_298_K_J_mol_K": -249.9, "parting": ["Hf–N 2.14 Å, order 0.81", "H–O 1.02 Å, order 0.75"], "forming": ["Hf–O 2.98 Å, order 0.23", "H–N 1.66 Å, order 0.11"], "charge_on_the_first_reactants_atoms_e": 0.22, "structure_Å": "Hf 0.00 0.00 0.00; C 0.35 3.08 0.42; H 1.02 3.80 0.92; H -0.50 2.90 1.09; H -0.02 3.57 -0.49; N 1.04 1.83 0.12; C 2.15 2.10 -0.80; H 2.70 1.18 -1.04; H 2.86 2.82 -0.36; H 1.78 2.53 -1.75; C 0.93 -1.10 2.84; H 1.44 -0.12 2.85; H 1.71 -1.87 2.69; H 0.50 -1.26 3.85; N -0.10 -1.15 1.81; C -0.66 -2.49 1.75; H 0.10 -3.25 1.49; H -1.10 -2.79 2.72; H -1.46 -2.56 1.00; C 2.51 -1.26 -0.17; H 2.46 -0.57 0.69; H 2.66 -2.28 0.24; H 3.42 -0.99 -0.73; N 1.32 -1.17 -1.00; C 1.42 -2.03 -2.16; H 1.61 -3.08 -1.86; H 0.49 -2.02 -2.74; H 2.24 -1.72 -2.83; C -1.22 -0.04 -2.21; H -0.64 -0.21 -3.12; C -1.81 -1.04 -1.39; H -1.77 -2.11 -1.56; C -2.45 -0.38 -0.30; H -2.99 -0.86 0.52; C -2.25 1.01 -0.45; H -2.59 1.78 0.24; C -1.50 1.23 -1.63; H -1.16 2.19 -2.02; O -1.27 1.09 2.46; H -0.99 0.12 2.39; Si -1.04 1.93 3.85; H -1.68 1.23 4.99; H -1.65 3.27 3.63; O 0.53 2.11 4.24; Si 1.95 2.75 3.72; H 2.93 2.65 4.82; H 1.69 4.18 3.37; O 2.57 1.93 2.45; H 2.01 1.82 1.64"}], "lowest_complexes_found": [{"what": "the products' complex", "enthalpy_over_the_free_reactants_at_298_K_kJ_mol": {"ωB97M-V": -183.5, "PW6B95-D3(BJ)": -176.8, "PBE0-D3(BJ)": -173.3, "r²SCAN-D4": -178.0, "range": "10.2 kJ/mol, 6% of their mean size", "signs": "agree"}, "entropy_at_298_K_J_mol_K": -244.3, "parting": ["Hf–N 2.48 Å, order 0.30", "H–O 2.46 Å, order 0.00"], "forming": ["Hf–O 2.02 Å, order 0.82", "H–N 1.02 Å, order 0.95"], "charge_on_the_first_reactants_atoms_e": 0.36}]}], "rates": {"°C": [100, 200, 300, 400], "log10_rate_constant_cm3_per_molecule_and_s": {"ωB97M-V": [-11.8, -13.2, -14.1, -14.7], "PW6B95-D3(BJ)": [-12.1, -13.5, -14.3, -14.9], "PBE0-D3(BJ)": [-11.5, -13.0, -13.9, -14.5], "r²SCAN-D4": [-11.4, -12.9, -13.8, -14.5], "range": [0.7, 0.6, 0.5, 0.4]}, "ωB97M-V_log10_chance_per_collision": [-2.2, -3.6, -4.6, -5.2], "ωB97M-V_limited_at_300_°C_by": "a saddle", "ωB97M-V_tunnelling_factor_at_the_highest_saddle": [1.0, 1.0, 1.0, 1.0]}, "doubts": ["Some of these results are doubtful; see the notes after them."], "notes_on_the_results": {"doubts": ["The proton passes straight from the first OH. ", "Its highest saddle lies below the free reactants in electronic energy, where transition-state theory overstates the rate. No barrier was sought on the way into the complex before it."]}, "run_times": ["search over shapes, conformers and spins, with the learned potential OrbMol-v2, 2 runs (38 to 39 atoms): 168 to 230 s each on 16 vCPUs (AMD EPYC, Intel Xeon).", "ωB97X-D3(BJ) relaxations and vibrations, and single points in four functionals, in PySCF (38 atoms): 7,710 s on 16 vCPUs (AMD EPYC).", "search over shapes, conformers and spins, with the learned potential OrbMol-v2, 2 runs (10 to 11 atoms): 25 to 36 s each on 4 vCPUs (AMD EPYC, Intel Xeon).", "ωB97X-D3(BJ) relaxations and vibrations, and single points in four functionals, in PySCF (11 atoms): 267 s on 8 vCPUs (AMD EPYC).", "ωB97X-D3(BJ) relaxations and vibrations, and single points in four functionals, in PySCF (39 atoms): 8,468 s on 32 vCPUs (AMD EPYC).", "ωB97X-D3(BJ) relaxations and vibrations, and single points in four functionals, in PySCF (10 atoms): 95 s on 4 vCPUs (AMD EPYC).", "search for a reaction's path, with the learned potential OrbMol-v2 (49 atoms): 2,698 s on 16 vCPUs (Intel Xeon).", "ωB97X-D3(BJ) saddle search and vibrations, and single points in four functionals, in PySCF (49 atoms): 18,712 s on 32 vCPUs (Intel Xeon).", "ωB97X-D3(BJ) relaxation of a complex, its vibrations, and single points in four functionals, in PySCF, 2 runs (49 atoms): 16,488 to 21,677 s each on 32 vCPUs (AMD EPYC).", "search for a reaction's path, with the learned potential OrbMol-v2 (49 atoms): 1,994 s on 32 vCPUs (Intel Xeon)."]}